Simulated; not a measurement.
{"series": "The cleavage of fcc crystals on (1 1 1), with Ag on their sites, 1 in 4 cells", "what_changes": "the crystal", "about": "These values are gathered from the members' own records, and the series may have further members that aren't given here. A pair of members is compared in the methods that have both. The methods disagree on it if two put it in opposite orders, each by more than any stated margin, and it's otherwise too close to tell if one is within that margin. Signs are counted likewise. A percentage is null where the mean size is within the margin. Agreement between methods doesn't show that they're right.", "quantities": [{"quantity": "the change in the relaxed work of separation, in eV for each guest", "methods_and_checks": ["The work of separation is the energy to part the crystal at a cut, per unit area, and so is the sum of the two new faces' energies. The rigid one moves the two sides apart with no atom relaxed, and the traction is its slope with the opening. The relaxed work's change for each guest is the guest's energy on the new face less that in the crystal, which is the segregation energy in Rice and Wang's theory of embrittlement. A negative one weakens the crystal. The number of guests is fixed, as in a fast fracture, and every cell is neutral. r²SCAN relaxed a member in VASP 6.6.1 (a patched build), and any other functional is a single point on its structures, strained to its own lattice but for HSE06 and r²SCAN+rVV10. On the cases calculated so far, the main method missed its check against published measurements, most of them taken from abstracts or at second hand: against solutes' measured enthalpies of segregation to elements' surfaces, the sign was right in 63 of 69. The size was off by 85% (0.33 eV) at the median of 30, and typically 1.7 times the measured one, and the order was right in 87% of the pairs whose measurements differ by over 30%."], "members": [{"member": "Al", "r2SCAN": -0.32, "PBEsol": -0.2, "RPBE": -0.32, "r2SCAN+rVV10": -0.27}, {"member": "Cu", "r2SCAN": -0.57, "PBEsol": -0.51, "RPBE": -0.47, "r2SCAN+rVV10": -0.55}, {"member": "Rh", "note": "From either of two starts, a single point for PBEsol's value kept under half the moments of the state that it repeats, so it may be another magnetic state's. From either of two starts, a single point for RPBE's value kept under half the moments of the state that it repeats, so it may be another magnetic state's. r²SCAN gave the host's atoms at the faces moments of up to 0.77 μB, though the crystal isn't a magnet. It tends to overstate metals' magnetism.", "r2SCAN": -1.02, "PBEsol": -1.03, "RPBE": -1.01, "r2SCAN+rVV10": -1.03}, {"member": "Ir", "r2SCAN": -1.2, "PBEsol": -1.16, "RPBE": -1.22, "r2SCAN+rVV10": -1.21}], "agreement": {"margin": 0.03, "all methods": {"on_each_member's_sign": {"agree": 4, "disagree": 0}, "on_each_pair's_order": {"agree": 6, "disagree": 0}}, "PBEsol against r2SCAN": {"on_each_member's_sign": {"agree": 4, "disagree": 0}, "on_each_pair's_order": {"agree": 6, "disagree": 0}, "mean_difference": 0.0525, "mean_absolute_difference_as_percent_of_the_mean_size": 7.4, "mean_absolute_difference_in_changes_between_members_as_percent_of_their_mean_size": 13.3}, "RPBE against r2SCAN": {"on_each_member's_sign": {"agree": 4, "disagree": 0}, "on_each_pair's_order": {"agree": 6, "disagree": 0}, "mean_difference": 0.0225, "mean_absolute_difference_as_percent_of_the_mean_size": 4.2, "mean_absolute_difference_in_changes_between_members_as_percent_of_their_mean_size": 12.0}, "r2SCAN+rVV10 against r2SCAN": {"on_each_member's_sign": {"agree": 4, "disagree": 0}, "on_each_pair's_order": {"agree": 6, "disagree": 0}, "mean_difference": 0.0125, "mean_absolute_difference_as_percent_of_the_mean_size": 2.9, "mean_absolute_difference_in_changes_between_members_as_percent_of_their_mean_size": 6.8}}}, {"quantity": "the change in the peak of the rigid traction, in per cent", "methods_and_checks": ["The work of separation is the energy to part the crystal at a cut, per unit area, and so is the sum of the two new faces' energies. The rigid one moves the two sides apart with no atom relaxed, and the traction is its slope with the opening. The relaxed work's change for each guest is the guest's energy on the new face less that in the crystal, which is the segregation energy in Rice and Wang's theory of embrittlement. A negative one weakens the crystal. The number of guests is fixed, as in a fast fracture, and every cell is neutral. r²SCAN relaxed a member in VASP 6.6.1 (a patched build), and any other functional is a single point on its structures, strained to its own lattice but for HSE06 and r²SCAN+rVV10. On the cases calculated so far, the main method missed its check against published measurements, most of them taken from abstracts or at second hand: against solutes' measured enthalpies of segregation to elements' surfaces, the sign was right in 63 of 69. The size was off by 85% (0.33 eV) at the median of 30, and typically 1.7 times the measured one, and the order was right in 87% of the pairs whose measurements differ by over 30%."], "members": [{"member": "Al", "r2SCAN": -10.0, "PBEsol": -4.1, "RPBE": -9.7, "r2SCAN+rVV10": -8.8}, {"member": "Cu", "r2SCAN": -11.1, "PBEsol": -8.8, "RPBE": -10.3, "r2SCAN+rVV10": -10.0}, {"member": "Rh", "note": "From either of two starts, a single point for PBEsol's value kept under half the moments of the state that it repeats, so it may be another magnetic state's. From either of two starts, a single point for RPBE's value kept under half the moments of the state that it repeats, so it may be another magnetic state's. r²SCAN gave the host's atoms at the faces moments of up to 0.77 μB, though the crystal isn't a magnet. It tends to overstate metals' magnetism.", "r2SCAN": -12.9, "PBEsol": -11.9, "RPBE": -13.6, "r2SCAN+rVV10": -12.1}, {"member": "Ir", "r2SCAN": -13.0, "PBEsol": -12.3, "RPBE": -14.0, "r2SCAN+rVV10": -12.3}], "agreement": {"margin": 1.0, "all methods": {"on_each_member's_sign": {"agree": 4, "disagree": 0}, "on_each_pair's_order": {"agree": 4, "disagree": 0, "too_close_to_tell": 2}}, "PBEsol against r2SCAN": {"on_each_member's_sign": {"agree": 4, "disagree": 0}, "on_each_pair's_order": {"agree": 5, "disagree": 0, "too_close_to_tell": 1}, "mean_difference": 2.47, "mean_absolute_difference_as_percent_of_the_mean_size": 21.1, "mean_absolute_difference_in_changes_between_members_as_percent_of_their_mean_size": 156.5}, "RPBE against r2SCAN": {"on_each_member's_sign": {"agree": 4, "disagree": 0}, "on_each_pair's_order": {"agree": 4, "disagree": 0, "too_close_to_tell": 2}, "mean_difference": -0.15, "mean_absolute_difference_as_percent_of_the_mean_size": 6.0, "mean_absolute_difference_in_changes_between_members_as_percent_of_their_mean_size": 59.3}, "r2SCAN+rVV10 against r2SCAN": {"on_each_member's_sign": {"agree": 4, "disagree": 0}, "on_each_pair's_order": {"agree": 5, "disagree": 0, "too_close_to_tell": 1}, "mean_difference": 0.95, "mean_absolute_difference_as_percent_of_the_mean_size": 8.1, "mean_absolute_difference_in_changes_between_members_as_percent_of_their_mean_size": 16.7}}}]}